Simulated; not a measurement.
{"property": "how strain changes a point defect's energies", "host": "zinc-blende InP", "formula": "InP", "defect": "Cd on a site of In paired with a vacancy of P", "symbol": "Cd_In–v_P", "method": "Plane-wave PAW DFT, in a supercell of 256 sites with one k-point away from Γ, Gaussian smearing of 0.01 eV and no symmetry, at 0 K and without vibrations, dispersion or spin–orbit coupling. Each charge starts from its own lowest site, structure and spin, which a search of many sites, rebonded shapes and random moves had found in r²SCAN and HSE06, without strain and with an older build. Other low shapes or spins were tried again here, and any that came lower was taken. HSE06 relaxed the atoms to 0.005 eV/Å without strain, and to 0.01 at each strain of the series. DD-r²SCAN and r²SCAN each moved the atoms again, without strain. Each method has its own lattice and elastic constants, and its cutoff's middle is 390 eV in HSE06, 450 eV in DD-r²SCAN and 450 eV in r²SCAN. DD-r²SCAN is a dielectric-dependent global hybrid on r²SCAN, whose 10.3% of exact exchange is the inverse of r²SCAN's optical permittivity. Each relaxed cell was searched for lower electronic states. A strained one starts from the unstrained structure and magnetic order, so another form may come lower under strain. Dipoles come from the stress less the perfect supercell's, averaged over the defect's own symmetry. Charged formation energies have Kumagai and Oba's correction, with r²SCAN's static permittivity and its slope in the strain. Their dipoles take the band edge's own slope, in place of the program's estimated offset.", "known_error": "Against measurements, and as a share of their mean size, HSE06 missed the volumes of 12 dopants in Si, Ge, GaAs and diamond by 20% on average, the pressure shifts of 16 levels in Si, Ge, GaAs and InP by 19%, and the traceless dipoles of 6 defects in Si and diamond by 26%, with every clear sign right. Most of those levels' shifts are largely the band's own. No other host was checked, and so no oxide or nitride.", "definitions": "Strain and stress are positive in tension. The conventional cell's a lies along x and its b in the plane of x and y, and tensors are listed as xx, yy, zz, yz, xz and xy. The elastic dipole is minus the formation energy's slope in the strain, with the atoms' chemical potentials fixed. The relaxation volume is that energy's slope in the pressure, where 1 Å³ is 6.24 meV/GPa. It's the crystal's change of volume at a fixed number of sites. An atom's listed neighbours are only its nearest, and may leave out bonds that are over about a tenth longer. So these volumes and the series leave out the new site that a vacancy's atom may take elsewhere, which its formation volume and enthalpy would include. A charged defect's values depend on where its electrons go, and have the Fermi level tied to the valence band's top unless they name the conduction band. Where a strain splits either edge, dipoles and slopes take its mean, while the series takes the highest valence state and the lowest conduction one. Under biaxial strain the crystal is a film on the named plane with a free face, and under uniaxial stress a bar along the named direction with free sides, both by linear elasticity. Slopes are for the printed orientation under each equivalent plane or direction. The series takes at each sign the one that lowers the energy most, as if the defect could turn. Each charge is oriented and turned by itself, so the difference of two charges' printed slopes needn't be a level's.", "notes": [], "host_crystal": {"space_group": "F-43m", "a_b_c_Å": {"HSE06": [5.902, 5.902, 5.902], "DD-r²SCAN": [5.892, 5.892, 5.892], "r²SCAN": [5.907, 5.907, 5.907]}, "volume_per_atom_Å3": {"HSE06": 25.7, "DD-r²SCAN": 25.57, "r²SCAN": 25.76}, "bulk_modulus_GPa": {"HSE06": 69, "DD-r²SCAN": 71, "r²SCAN": 68}, "elastic_constants_in_HSE06_GPa": {"C11": 100, "C12": 54, "C44": 47}, "band_gap_eV": {"HSE06": 1.36, "DD-r²SCAN": 1.53, "r²SCAN": 1.03}, "gap_under_pressure_meV_per_GPa": {"HSE06": 88.5, "DD-r²SCAN": 87.7, "r²SCAN": 85.5}, "dipole_to_add_per_unit_charge_for_the_conduction_band_in_HSE06_eV": [6.1, 6.1, 6.1, 0.0, 0.0, 0.0]}, "states": [{"charge": 2, "net_spin_μB": 0, "structure_in_HSE06": {"point_group_within_0.04_Å": "3m", "in_words": "One Cd has 3 P at 2.49 Å, and lies 0.51 Å from a site of In, which in the perfect crystal has 4 neighbours at a mean 2.56 Å. A site of P, which in the perfect crystal has 4 neighbours at a mean 2.56 Å, is empty, with 1 Cd at 3.06 Å and 3 In at 3.14 Å from its middle. The host's other largest moves are In by 0.59 Å, In by 0.59 Å and In by 0.59 Å.", "nearest_atoms_Å": ["Cd -0.88 -0.88 0.88", "P -2.09 -2.09 -0.94", "P -2.09 0.94 2.09", "P 0.94 -2.09 2.09", "In 2.69 -0.95 -2.69", "In -0.95 2.69 -2.69", "In 2.69 2.69 0.95"]}, "Bader_charges_and_volumes_in_HSE06": "Cd +0.60 e and 26.6 Å³; the perfect host's In +0.99 e and 21.4 Å³; the perfect host's P -0.99 e and 30.0 Å³", "elastic_dipole_eV": {"HSE06": [10.3, 10.3, 10.3, 0.9, 0.9, -0.9], "DD-r²SCAN": [10.1, 10.1, 10.1, 0.9, 0.9, -0.9], "r²SCAN": [9.8, 9.8, 9.8, 0.9, 0.9, -0.9]}, "relaxation_volume_Å3": {"HSE06": 23.8, "DD-r²SCAN": 22.7, "r²SCAN": 23.0}, "relaxation_volume_with_the_Fermi_level_at_the_conduction_band_Å3": {"HSE06": 52.2, "DD-r²SCAN": 50.8, "r²SCAN": 50.4}, "slopes_of_the_formation_energy": {"meV_per_%_of_biaxial_strain": {"(0 0 1), (0 1 0), (1 0 0)": {"HSE06": -96, "DD-r²SCAN": -92, "r²SCAN": -89}}, "meV_per_%_of_strain_under_uniaxial_stress": {"[1 1 0], [1 0 -1], [0 1 -1]": {"HSE06": -38, "DD-r²SCAN": -36, "r²SCAN": -36}, "[1 -1 0], [0 1 1], [1 0 1]": {"HSE06": -56, "DD-r²SCAN": -54, "r²SCAN": -53}}}}, {"charge": 0, "net_spin_μB": 0, "structure_in_HSE06": {"point_group_within_0.04_Å": "m", "in_words": "One Cd has 3 P at 2.50 to 2.51 Å, and lies 0.36 Å from a site of In, which in the perfect crystal has 4 neighbours at a mean 2.56 Å. A site of P, which in the perfect crystal has 4 neighbours at a mean 2.56 Å, is empty, with 2 In at 2.15 Å, 1 In at 2.91 Å and 1 Cd at 2.92 Å from its middle. The host's other largest moves are In by 0.45 Å, In by 0.45 Å and In by 0.35 Å.", "nearest_atoms_Å": ["Cd 0.84 -0.84 -0.84", "In -2.00 2.23 -0.32", "In 0.32 2.23 2.00", "P 2.13 0.89 -2.13", "P -0.88 -2.13 -2.12", "P 2.12 -2.13 0.88", "In -2.53 -0.84 2.53"]}, "Bader_charges_and_volumes_in_HSE06": "Cd +0.59 e and 25.8 Å³", "elastic_dipole_eV": {"HSE06": [-5.3, -2.3, -5.3, -0.3, -3.7, 0.3], "DD-r²SCAN": [-5.8, -2.9, -5.8, -0.3, -3.6, 0.3], "r²SCAN": [-5.8, -3.1, -5.8, -0.2, -3.3, 0.2]}, "relaxation_volume_Å3": {"HSE06": -9.9, "DD-r²SCAN": -10.9, "r²SCAN": -11.5}, "slopes_of_the_formation_energy": {"meV_per_%_of_biaxial_strain": {"(0 0 1), (1 0 0)": {"HSE06": 19, "DD-r²SCAN": 24, "r²SCAN": 26}, "(0 1 0)": {"HSE06": 81, "DD-r²SCAN": 85, "r²SCAN": 81}}, "meV_per_%_of_strain_under_uniaxial_stress": {"[1 1 0], [0 1 -1]": {"HSE06": 7, "DD-r²SCAN": 9, "r²SCAN": 11}, "[1 -1 0], [0 1 1]": {"HSE06": 12, "DD-r²SCAN": 15, "r²SCAN": 15}, "[1 0 -1]": {"HSE06": 3, "DD-r²SCAN": 6, "r²SCAN": 7}, "[1 0 1]": {"HSE06": 77, "DD-r²SCAN": 78, "r²SCAN": 74}}}}], "levels": [{"transition": "(+2/0)", "above_the_valence_band_eV": {"HSE06": 0.5, "DD-r²SCAN": 0.43, "r²SCAN": 0.18}, "growth_of_its_distance_from_the_valence_band_meV_per_GPa": {"HSE06": -105, "DD-r²SCAN": -105, "r²SCAN": -108}, "growth_of_its_distance_from_the_conduction_band_meV_per_GPa": {"HSE06": 194, "DD-r²SCAN": 193, "r²SCAN": 193}}], "agreement_of_the_methods": "Each of the defect's volumes and slopes has 3 methods. Of the 13 that aren't close to zero, they agree on every sign, and their range is a median 6% of the largest size. They agree on the order of the charges' volumes.", "series_in_HSE06": {"hydrostatic_pressure": {"volume_change_%": [-1.5, 0.0, 1.5], "pressure_GPa": [1.08, 0.0, -1.0], "band_gap_eV": [1.456, 1.364, 1.272], "charge_+2": {"change_in_formation_energy_meV": [152, 0, -155], "the_same_at_the_conduction_band_meV": [335, 0, -340], "mean_distance_from_Cd_to_its_3_nearest_P_Å": [2.48, 2.492, 2.504], "mean_distance_from_an_empty_site_of_P_to_its_neighbours_Å": [3.087, 3.123, 3.158]}, "charge_0": {"change_in_formation_energy_meV": [-76, 0, 54], "mean_distance_from_Cd_to_its_3_nearest_P_Å": [2.495, 2.504, 2.514], "mean_distance_from_an_empty_site_of_P_to_its_neighbours_Å": [2.478, 2.532, 2.578]}, "(+2/0)_above_the_valence_band_eV": [0.385, 0.498, 0.603]}, "biaxial_strain_on_(0 0 1)_unless_another_is_named": {"strain_%": [-2.0, -1.0, 0.0, 1.0, 2.0], "stress_GPa": [-2.05, -0.99, 0.0, 0.94, 1.82], "volume_change_per_unit_strain": 0.93, "band_gap_eV": [1.398, 1.384, 1.364, 1.24, 1.119], "rise_of_the_valence_top_beyond_its_mean_slope_meV": [75, 36, 0, 66, 127], "what_spin–orbit_coupling_would_add_to_that_rise_meV": [-3, -2, 0, -21, -28], "charge_+2": {"change_in_formation_energy_meV": [300, 157, 0, 28, 30], "the_same_at_the_conduction_band_meV": [367, 196, 0, -221, -461], "mean_distance_from_Cd_to_its_3_nearest_P_Å": [2.478, 2.485, 2.492, 2.5, 2.507], "mean_distance_from_an_empty_site_of_P_to_its_neighbours_Å": [3.077, 3.101, 3.123, 3.146, 3.167]}, "charge_0": {"plane": ["(0 1 0)", "(0 1 0)", null, "(0 0 1)", "(0 0 1)"], "change_in_formation_energy_meV": [-203, -91, 0, 10, 3], "mean_distance_from_Cd_to_its_3_nearest_P_Å": [2.491, 2.497, 2.504, 2.51, 2.517], "mean_distance_from_an_empty_site_of_P_to_its_neighbours_Å": [2.498, 2.513, 2.532, 2.567, 2.604]}, "(+2/0)_above_the_valence_band_eV": [0.247, 0.374, 0.498, 0.49, 0.485]}, "uniaxial_stress_along_[1 1 0]_unless_another_is_named": {"strain_%": [-1.0, 0.0, 1.0], "stress_GPa": [-0.97, 0.0, 0.94], "volume_change_per_unit_strain": 0.46, "band_gap_eV": [1.339, 1.364, 1.302], "rise_of_the_valence_top_beyond_its_mean_slope_meV": [51, 0, 32], "what_spin–orbit_coupling_would_add_to_that_rise_meV": [-18, 0, -8], "charge_+2": {"direction": ["[1 1 0]", null, "[1 -1 0]"], "change_in_formation_energy_meV": [136, 0, 4], "the_same_at_the_conduction_band_meV": [86, 0, -121], "mean_distance_from_Cd_to_its_3_nearest_P_Å": [2.49, 2.492, 2.498], "mean_distance_from_an_empty_site_of_P_to_its_neighbours_Å": [3.112, 3.123, 3.134]}, "charge_0": {"direction": ["[1 0 1]", null, "[1 0 -1]"], "change_in_formation_energy_meV": [-81, 0, -2], "mean_distance_from_Cd_to_its_3_nearest_P_Å": [2.499, 2.504, 2.505], "mean_distance_from_an_empty_site_of_P_to_its_neighbours_Å": [2.533, 2.532, 2.547]}, "(+2/0)_above_the_valence_band_eV": [0.39, 0.498, 0.496]}}, "run_times": ["r²SCAN relaxation and search for lower states of the perfect supercell, in the DFT code (256 atoms): 167 s on 32 vCPUs (AMD EPYC).", "r²SCAN relaxation, in the DFT code, 5 runs (255 atoms): 247 to 514 s each on 16 vCPUs (AMD EPYC 9755).", "HSE06 relaxation and search for lower states of the perfect supercell, in the DFT code (256 atoms): 72 s on one H200.", "HSE06 relaxation and search for lower states, in the DFT code, 2 runs (255 atoms): 70 to 72 s each on one H100.", "HSE06 relaxations and searches for lower states under strain of the perfect supercell, in the DFT code, 6 runs (256 atoms): 112 to 225 s each on one H200.", "HSE06 relaxations and searches for lower states under strain, in the DFT code, 2 runs (255 atoms): 512 to 585 s each on one H100.", "HSE06 relaxations and searches for lower states under strain of the perfect supercell, in the DFT code (256 atoms): 220 s on one H100.", "DD-r²SCAN relaxation and search for lower states of the perfect supercell, in the DFT code (256 atoms): 83 s on one H200.", "DD-r²SCAN relaxation and search for lower states, in the DFT code, 2 runs (255 atoms): 93 to 101 s each on one H100.", "r²SCAN relaxation and search for lower states, in the DFT code, 2 runs (255 atoms): 308 to 361 s each on 32 vCPUs (AMD EPYC 9755)."]}